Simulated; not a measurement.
{"material": "amorphous Si₅₀Mg₃₁Ti₁₀Y₉ oxynitride with 32% N", "family": "silicate, aluminate and oxynitride glasses", "design": {"Al": 0, "Mg": 31, "Sr": 0, "La": 0, "Y": 9, "Sc": 0, "Ta": 0, "Ti": 10, "nitrogen": 32}, "nominal_atomic_percent": {"Si": 20.68, "Mg": 12.82, "Ti": 4.13, "Y": 3.72, "O": 39.88, "N": 18.77}, "method": "One small cell of this glass, which a learned potential quenched from the melt. r²SCAN in the DFT code relaxed the atoms without spin, in a cell whose volume the potential had set, and HSE06 was run on the result. A gap lies between a cell's highest filled and lowest empty levels at Γ, so tail and defect states count. The formation energy is from the elements' crystals and O₂ and N₂ molecules, with no correction. The quench is many orders of magnitude faster than any real melt's, and the glass has no hydrogen or pores, so a deposited film may be denser or lighter. This composition may crystallise, unmix or lose nitrogen when it is really melted.", "check_against_measurements": "None of these values has been checked against measurements.", "atoms_in_the_cell": {"Mg": 10, "N": 15, "O": 32, "Si": 16, "Ti": 4, "Y": 3}, "shows_crystalline_order": false, "formation_energy_ev_per_atom": -2.383, "r2scan_gap_ev": 2.297, "hse06_gap_ev": 3.378, "relaxation": {"converged": true, "steps": 12, "energy_change_ev": -0.233, "largest_force_left_ev_per_angstrom": 0.051}, "structure_from_the_learned_potential": {"cubic_cell_side_angstrom": 9.964, "positions_angstrom": {"Mg": [[4.598, 1.889, 4.096], [5.723, 5.057, 4.054], [9.257, 0.969, 1.253], [5.599, 8.065, 4.966], [2.484, 8.739, 6.323], [8.466, 5.716, 2.655], [0.968, 3.549, 4.15], [9.637, 6.361, 0.204], [6.485, 6.755, 0.126], [3.424, 7.061, 9.692]], "N": [[9.272, 2.621, 0.017], [0.024, 5.876, 8.132], [8.831, 7.936, 6.033], [1.97, 6.663, 5.842], [1.135, 0.188, 3.96], [7.519, 4.922, 9.325], [1.047, 9.782, 1.277], [4.394, 0.413, 8.61], [9.506, 5.623, 4.45], [5.869, 2.244, 5.714], [3.278, 2.965, 7.751], [5.867, 8.356, 2.058], [4.267, 6.839, 3.918], [9.265, 9.423, 8.538], [6.685, 9.484, 7.154]], "O": [[0.659, 2.471, 5.803], [7.766, 5.331, 6.559], [8.204, 7.265, 1.307], [1.1, 7.51, 3.212], [5.877, 9.922, 4.489], [6.494, 2.657, 0.648], [5.146, 7.937, 9.109], [2.701, 5.589, 8.406], [0.728, 9.941, 6.275], [3.239, 8.179, 1.742], [4.495, 4.186, 9.641], [6.774, 4.945, 2.293], [7.469, 2.558, 8.093], [2.549, 2.178, 4.229], [0.754, 2.576, 2.263], [1.884, 3.724, 0.156], [9.871, 4.925, 1.489], [6.979, 6.585, 4.491], [8.292, 0.795, 5.579], [4.46, 4.968, 5.716], [2.981, 0.763, 6.281], [8.492, 8.9, 3.323], [4.66, 6.141, 1.193], [1.682, 0.904, 8.574], [1.261, 7.4, 0.473], [7.594, 0.027, 1.161], [7.673, 7.246, 8.363], [4.385, 8.304, 6.578], [3.862, 1.009, 2.218], [2.173, 5.134, 3.983], [1.961, 7.957, 8.098], [4.708, 3.596, 2.948]], "Si": [[4.566, 7.347, 2.347], [0.445, 3.515, 0.91], [3.011, 4.027, 8.984], [8.315, 5.711, 8.051], [5.135, 9.017, 7.848], [1.494, 6.425, 7.564], [6.602, 0.734, 5.741], [8.314, 6.416, 5.391], [1.636, 1.2, 5.332], [3.161, 1.315, 7.879], [8.15, 8.594, 7.511], [7.529, 8.602, 2.044], [3.368, 5.878, 4.964], [1.04, 6.335, 4.351], [7.703, 3.22, 9.581], [1.591, 8.252, 1.833]], "Ti": [[9.435, 9.456, 4.828], [2.049, 1.107, 2.58], [5.418, 4.141, 1.416], [0.958, 9.247, 9.233]], "Y": [[5.394, 0.403, 0.794], [5.528, 3.62, 7.267], [9.467, 1.607, 7.533]]}}, "structure_relaxed_by_dft": {"cubic_cell_side_angstrom": 9.964, "positions_angstrom": {"Mg": [[4.604, 1.822, 4.086], [5.747, 4.979, 4.082], [9.206, 0.771, 0.81], [5.576, 8.06, 4.942], [2.511, 8.721, 6.27], [8.467, 5.719, 2.655], [1.112, 3.48, 4.11], [9.675, 6.344, 0.237], [6.517, 6.778, 0.179], [3.45, 7.032, 9.707]], "N": [[9.292, 2.642, 9.956], [0.033, 5.88, 8.145], [8.767, 7.991, 6.089], [1.965, 6.657, 5.827], [1.213, 0.116, 3.981], [7.559, 4.963, 9.388], [1.081, 9.779, 1.225], [4.323, 0.396, 8.612], [9.463, 5.714, 4.463], [5.873, 2.287, 5.694], [3.24, 2.976, 7.734], [5.878, 8.303, 2.112], [4.231, 6.844, 3.914], [9.263, 9.5, 8.632], [6.667, 9.549, 7.222]], "O": [[0.68, 2.457, 5.749], [7.742, 5.398, 6.613], [8.244, 7.275, 1.356], [1.148, 7.443, 3.132], [5.821, 9.934, 4.579], [6.516, 2.683, 0.63], [5.175, 7.997, 9.174], [2.722, 5.612, 8.389], [0.683, 9.96, 6.284], [3.278, 8.185, 1.674], [4.488, 4.173, 9.636], [6.778, 4.937, 2.342], [7.483, 2.608, 8.083], [2.604, 2.138, 4.227], [0.838, 2.604, 2.265], [1.862, 3.762, 0.129], [9.873, 4.909, 1.518], [6.92, 6.585, 4.545], [8.265, 0.822, 5.59], [4.437, 4.95, 5.697], [2.975, 0.731, 6.289], [8.46, 8.916, 3.382], [4.66, 6.12, 1.194], [1.638, 0.953, 8.56], [1.315, 7.396, 0.42], [7.533, 9.933, 1.15], [7.708, 7.304, 8.449], [4.406, 8.275, 6.606], [3.817, 0.956, 2.209], [2.15, 5.125, 3.973], [1.931, 7.981, 8.049], [4.729, 3.548, 2.901]], "Si": [[4.555, 7.315, 2.347], [0.457, 3.51, 0.924], [3.013, 4.035, 8.981], [8.314, 5.755, 8.098], [5.117, 9.032, 7.868], [1.494, 6.424, 7.562], [6.575, 0.767, 5.781], [8.268, 6.465, 5.424], [1.661, 1.174, 5.31], [3.135, 1.325, 7.861], [8.121, 8.662, 7.583], [7.528, 8.592, 2.088], [3.358, 5.864, 4.951], [1.022, 6.331, 4.333], [7.719, 3.249, 9.574], [1.623, 8.246, 1.786]], "Ti": [[9.383, 9.466, 4.891], [2.018, 1.075, 2.56], [5.448, 4.132, 1.417], [1.022, 9.259, 9.177]], "Y": [[5.311, 0.286, 0.789], [5.509, 3.617, 7.26], [9.507, 1.697, 7.507]]}}, "run_times": ["a learned potential's quench at 7 K/ps in LAMMPS, 4 melts to a run, 4 runs (399 to 401 atoms): 3,083 to 6,578 s each on 4 vCPUs (AMD EPYC).", "a learned potential's quench of 6 small cells in LAMMPS (80 atoms): 399 s on 4 vCPUs (AMD EPYC).", "r²SCAN relaxation, 6 runs (79 to 80 atoms): 25 to 108 s each on 16 vCPUs (Intel Xeon).", "r²SCAN single point, 6 runs (79 to 80 atoms): 6 to 28 s each on 16 vCPUs (Intel Xeon).", "HSE06 single point, 6 runs (79 to 80 atoms): 18 to 34 s each on 16 vCPUs (Intel Xeon)."]}